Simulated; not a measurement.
{"formula": "TiNi2In5", "space_group": "I4/mmm", "property": "plasma frequency and Fermi velocity", "method": {"name": "r²SCAN", "program": "The DFT code and BoltzTraP2 26.3.1", "known_error": "In our tests on 28 metals, its plasma frequencies missed the measured ones by 13% in the median and were mostly too high, most of all in the magnets Fe and FeSn, at 1.7 and 2.6 times the measured."}, "notes": ["BoltzTraP2 interpolated the bands from 180 irreducible k-points. The sums over the Fermi surface are at 300 K, without spin–orbit coupling. The plasma frequency is Drude's, unscreened. All electrons are taken to have one mean free path λ, which isn't calculated. Correlations that make electrons heavier are left out.", "These are the figures of the magnetic order that is given, and can change much with that order."], "caution": "The crystal's structure or ground state is in some doubt; see the notes after the results.", "values": {"plasma_frequency_eV": 3.54, "rms_fermi_velocity_1e5_m_per_s": 4.95, "resistivity_times_mean_free_path_1e-16_ohm_m2": 20.5, "lowest_plasma_frequency_eV": 2.16, "highest_plasma_frequency_eV": 4.06, "resistivity_times_mean_free_path_along_best_axis_1e-16_ohm_m2": 15.8, "resistivity_times_mean_free_path_along_worst_axis_1e-16_ohm_m2": 52.1}, "structure": {"cell": {"a": 4.281, "c": 15.763}, "sites": [["Ti", "2a", 0, 0, 0], ["Ni", "4e", 0, 0, 0.2432], ["In", "2b", 0, 0, 0.5], ["In", "8g", 0, 0.5, 0.1459]], "relaxed_in": "r²SCAN", "starting_structure": "a guess, made by putting other elements into a structure that a learned potential had relaxed, and scaling its cell"}, "ground_state": {"method": "r²SCAN", "program": "dft", "energy_above_hull_meV_per_atom": 121, "magnetic_order": "antiferromagnetic", "kind_of_order_is_decided_in_this_method": false}, "notes_on_the_results": {"notes": ["The plasma frequency is 4.06 eV in the ab plane and 2.16 along c, with a root mean square of 3.54. On their own k-mesh, these sums have 0.35 states per eV and atom at the Fermi level.", "The resistivity times λ is 15.8 × 10⁻¹⁶ Ω m² in the ab plane and 52.1 along c, with a harmonic mean of 20.5.", "The remaining notes are on the crystal's structure and ground state.", "The magnetic order is undecided, since the lowest states are too close to rank with confidence. DFT often gives a metal weak moments that the real one lacks, so this one's may not be real."]}, "run_times": {"this_property": ["r²SCAN single point with band energies, 5 runs (16 atoms, 288 k-points, spin-polarised): from 22 s (bands at 40 k-points) to 83 s (bands at 320 k-points) on 16 vCPUs (AMD EPYC), summing to 4.3 min.", "BoltzTraP2, band interpolation and Boltzmann transport, 3 runs (16 atoms, 18 bands): from 5 s (40 irreducible k-points) to 7 s (180 irreducible k-points) on 4 vCPUs (Intel Xeon), summing to 18 s.", "Together these used 70 vCPU-minutes."]}}